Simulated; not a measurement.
{"series": "Thermal ALD from MoF6 and SiHCl3 and then H2", "what_changes": "the film or its face", "about": "These values are gathered from the members' own records, and the series may have further members that aren't given here. A pair of members is compared in the methods that have both. The methods disagree on it if two put it in opposite orders, each by more than any stated margin, and it's otherwise too close to tell if one is within that margin. Signs are counted likewise. A percentage is null where the mean size is within the margin. Agreement between methods doesn't show that they're right.", "quantities": [{"quantity": "the width of the film's window of self-limited growth up to 400 °C, in K (25 for each temperature in it)", "methods_and_checks": ["Our own mean-field simulations of thermal ALD on one face of the film, every 25 °C from 50 to 650 °C, with rate constants from plane-wave DFT: rev-vdW-DF2's structures and vibrations, and each functional's single points. Doses are 10 Pa of the precursor for 2 s and 100 Pa of each co-reactant for 10 s. optB88-vdW is close kin to rev-vdW-DF2, and RPBE has no dispersion, which can give a molecule a false barrier to landing. The model has only the film's own surface and buries free carbon only where a quantity says so, so it can miss the decomposition that ends a real window. It assumes that by-products never return, so that an uphill cycle can run, that a dose of Si or B limits itself, and that just one layer of a compound film can react in a cycle, and mixes freely. It also assumes that H and a co-reactant's own species don't crowd the precursor's, though in DFT's layers they do. Many windows rest on that, so a note gives rev-vdW-DF2's value with shared crowding where it differs. Each cycle has its own list of steps, whose choice can change a carbon-bearing precursor's growth hundreds of times, and decide whether there is any. A full layer can jam, since a step's products need their whole size in it, which can give a false lack of growth. Growth can be very sensitive to those sizes: making one residue 7% smaller cut one cycle's a hundredfold, and giving fragments that differ only in H their own sizes, in place of one, moved some onsets by over 200 K, in several functionals alike. Growth counts as the film's where it's near its composition, the precursor doesn't go on depositing with its residues, and no one foreign solid stays favoured, with over one atom a nm² of its foreign elements on the face, through all the doses (in unlimited growth, the precursor's) of the last cycle, or of most of the last ones where they swing. One usually is after some dose, so a real film may be impure. Growth doesn't count as self-limited where a longer dose of the precursor, or of a co-reactant with Al or Zn, was found to raise the deposit steeply, to several layers. All four functionals put every checked deposition from a halide, a carbonyl or RuO4 too far uphill, by about half of its enthalpy's mean size, so a lack of growth, or etching, may be false even where they agree. This model missed our pass mark against published processes (70% of each outcome right, and temperatures within 50 K, better than guessing their median and 75% in order). So did an earlier version, whose cases guided its changes. It ran at its own doses, on flat faces, and is fitted to no case, but wasn't built blind to any. Growth counted, self-limited or not, at any temperature that the paper tried, unless one foreign solid stayed favoured. The figures are rev-vdW-DF2's. Its new cases are too few for a pass. Of 6 processes that grew the metal, it grew it in 3, but all of those are just old cases with one more dose. In 6 that grew an oxide or a nitride, it grew no metal, but nothing else either. For 7 precursors, its temperatures of decomposition were a mean 219 K from the published ones (42% of the absolute temperature; +162 K with its sign), or 120 K (23%; +40 K) if their carbon can become graphite, against 85 K for guessing their median. Many of the published ones are only upper bounds, and one is disputed. On the old cases, which are no test of the changes, it grew the metal in 19 of the 24 that did (RPBE in 4, and rev-vdW-DF2 in 2 if every adsorbate crowds every other), and wrongly in 3 of the 11 that didn't. It was off by 78 K (16%; +58 K) in 18 lowest reported temperatures of growth, against 47 K for guessing, and by 267 K (50%; +255 K) in 8 of decomposition, or 126 K (24%; +37 K) with graphite, against 86 K. Temperatures outside 50 to 650 °C count as those ends, and without graphite 9 of the 15 precursors didn't decompose below 650 °C. Most of the processes that grew the metal burn the ligands of Ru, Rh or Ir, and none confirms the model's growth from a chloride, or of a silicide or an aluminide. The model also missed our pass mark on published processes for Co, Cu, Ni, Pt, W and four nitrides, with no silicide or aluminide among them. They were listed beforehand, but the model was then changed after runs on closely related cycles, and a few weren't calculated. In rev-vdW-DF2 it grew the metal in 13 of 15 that did (7 if every adsorbate crowds every other, and 4 in RPBE), though two of those were only a Cu precursor's own decomposition. The count stayed at 13 until more of nitrogen's steps were added, which made it 14, but that came after these results had been seen, so the gain is no test. It grew the metal in just 2 of 12 more that had been set aside as poorer tests. It grew a conducting nitride in 2 of 10 that did, and only from 450 °C. Of 28 that gave an oxide, another nitride or nothing, it wrongly grew the conductor in 11 (4 with that crowding), and nothing in 14. With O₂ or O₃ as the only co-reactant, all 12 processes of Co, Cu, Ni and W really gave oxides, but it gave the metal in 7. It was off by a mean 122 K (23% of the absolute temperature; +89 K with its sign) in 11 lowest reported temperatures of growth, most of all on the nitrides, against 79 K for guessing their median. In 11 temperatures of decomposition, many only bounds and none on Cu or Ni, it was off by 264 K (51%; +264 K), or 135 K (26%; +84 K) with graphite, against 66 K. Those figures count as 650 °C the 2 that didn't grow below that, and the 7 that didn't decompose (1 with graphite)."], "members": [{"member": "Mo₃Si(110)", "note": "MoF4 leaves as fast as its vapour pressure in the model allows at 200 °C in r²SCAN+rVV10. That rate is an upper bound, and the pressure can be several powers of ten off, so any etching, onset or end of growth there is unsure. At 275 °C in r²SCAN+rVV10 the cycles don't settle, but swing, and their mean is given. Such swings need the model's uniform layer, and may not be real. In rev-vdW-DF2 at 325 to 400 °C a dose converts or removes nearly all of the main solid in the one layer within reach, so with a deeper reach it might go on. Near or below the simulated amounts of F*, DFT's layers rebuild the face or react, so their saturation is unsure, and a real face may go on reacting.", "rev-vdW-DF2": 0.0, "r²SCAN+rVV10": 0.0, "optB88-vdW": 0.0, "RPBE": 0.0}, {"member": "Mo₅Si₃(110)", "note": "Near or below the simulated amounts of F*, DFT's layers rebuild the face or react, so their saturation is unsure, and a real face may go on reacting.", "rev-vdW-DF2": 0.0, "r²SCAN+rVV10": 0.0, "optB88-vdW": 0.0, "RPBE": 0.0}, {"member": "hexagonal MoSi₂(10-11)", "note": "At 275 to 300 °C in r²SCAN+rVV10 the cycles don't settle, but swing, and their mean is given. Such swings need the model's uniform layer, and may not be real. Near or below the simulated amounts of Cl* and F*, DFT's layers rebuild the face or react, so their saturation is unsure, and a real face may go on reacting.", "rev-vdW-DF2": 0.0, "r²SCAN+rVV10": 0.0, "optB88-vdW": 0.0, "RPBE": 0.0}, {"member": "tetragonal MoSi₂(110)", "note": "With shared crowding, 200 K. At 225 °C rev-vdW-DF2 favours solid MoF3 after MoF6, by 0.33 eV an atom. The model keeps such atoms on top, for another dose to remove, so a real film may be less pure, or that solid. MoF4 or MoF5 leaves as fast as its vapour pressure in the model allows at 100 to 125 °C in rev-vdW-DF2; 50 °C in optB88-vdW. That rate is an upper bound, and the pressure can be several powers of ten off, so any etching, onset or end of growth there is unsure. In rev-vdW-DF2 at 75 to 400 °C a dose converts or removes nearly all of the main solid in the one layer within reach, so with a deeper reach it might go on. Near or below the simulated amounts of F*, DFT's layers rebuild the face or react, so their saturation is unsure, and a real face may go on reacting.", "r²SCAN+rVV10": 175.0}, {"member": "tetragonal MoSi₂(112)", "note": "At 225 to 275 °C in rev-vdW-DF2; 225 to 250 °C in optB88-vdW the cycles don't settle, but swing, and their mean is given. Such swings need the model's uniform layer, and may not be real. Near or below the simulated amounts of F*, DFT's layers rebuild the face or react, so their saturation is unsure, and a real face may go on reacting.", "rev-vdW-DF2": 0.0, "r²SCAN+rVV10": 0.0, "optB88-vdW": 0.0, "RPBE": 0.0}]}]}